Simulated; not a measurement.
{"property": "ideal tensile strength", "host": "AuAl2", "host_structure": "fluorite-type", "load": "tension along [1 1 0]", "series": ["Ideal strengths of fluorite-type AuAl2", "The ideal strength of fluorite-type crystals in tension along [1 1 0]"], "definition": "The crystal is stretched along [1 1 0], which is z, with its atoms and the other five stresses relaxed. The x axis is along [0 0 1]. The ideal strength is the first peak of the true stress against the engineering strain, along a path that keeps the cell's periodicity and the symmetry that the load leaves. It is an upper bound for a crystal with no defects, and real ones usually fail far below it.", "method": "r²SCAN, PBEsol and RPBE each relaxed the crystal and followed its own path, in VASP 6.6.1 (a patched build), in a cell of 3 atoms with 2,744 k-points and Methfessel–Paxton smearing of 0.2 eV. All values are from plane waves to 600 eV and the PAW datasets Au_sv_GW and Al. Stresses were corrected for the basis's Pulay stress. An optimiser of ours relaxed whatever the load's symmetry leaves free, until what was left should change the stress by about 1% or 0.02 GPa, though a point, even the peak, can be some 6% high where the crystal is about to give way. The highest point was then nudged, within that symmetry, and relaxed again more tightly. A fall of under 2% or 0.12 GPa isn't counted as a peak. The peak is the highest calculated point, so its strain can be off by half a step, and its stress can be about 2% low. The runs had no spin. r²SCAN's path was tested near its highest stress, and further back if it was unstable there. The test took the phonons by finite displacements (Phonopy), at the 8 wavevectors of a supercell of 24 atoms with 125 k-points, and long waves in every direction from the elastic constants under that stress. It misses instabilities at other wavevectors, and any that has healed by that strain. Wavevectors are in the conventional cell's reciprocal vectors. There is no spin–orbit coupling, zero-point motion or temperature.", "known_errors": "On the cases calculated so far, the main method missed its check against published measurements, most of them taken from abstracts or at second hand: the limit in tension should be at least the strength of the best whiskers, nanowires and sheets, and was 2.4 times that at the median of 31 axes. But it was over 10% below in 5, mostly fcc metals along [1 1 0], whose measurements are themselves doubtful. Over all, the order was right in 84% of the pairs whose measurements differ by over 30%. In a sample of cases, a finer k-mesh with less smearing moved most peaks by under 1%, but several metals' by up to 7%. Where a curve pauses, the mesh can also decide whether that pause counts as the first peak, and so change the value severalfold. Single points in a second code, our DFT code, on the same structures gave most peak stresses within 2%, and all over 1 GPa within 6%. A metal's first slope is less certain than its peak. ", "peak_stress_GPa": {"r2SCAN": 16.1, "PBEsol": 15.2, "RPBE": 12.1}, "agreement": "The methods span 4 GPa, or 28% of their mean size.", "strain_at_the_peak_percent": {"r2SCAN": 17.5, "PBEsol": 22.5, "RPBE": 20.0}, "how_the_path_ends": {"r2SCAN, PBEsol and RPBE": "The stress passes through a smooth peak."}, "earlier_instability": "In r²SCAN no tested phonon or long wave is clearly unstable at a strain of 15.0%, where the stress is 99% of its highest.", "peak_stress_over_modulus_under_this_load_r2SCAN": 0.136, "unstrained_crystal": {"space_group": "Fm-3m (225)", "conventional_cell_to_which_the_indices_refer": {"r2SCAN": {"a_ang": 6.006}, "PBEsol": {"a_ang": 6.003}, "RPBE": {"a_ang": 6.097}}, "modulus_under_this_load_from_the_elastic_constants_r2SCAN_GPa": 118, "the_same_from_a_parabola_through_the_path's_first_three_points_r2SCAN_GPa": 117, "structure_r2SCAN": {"cell_ang": [[3.003, -2.123, 2.123], [3.003, 2.123, 2.123], [0.0, 0.0, 4.247]], "atoms_ang": ["Au 0.000 0.000 0.000", "Al 1.501 0.000 2.123", "Al 4.504 0.000 6.370"]}}, "path_r2SCAN": {"columns": ["strain_percent", "stress_GPa", "energy_meV_per_atom", "volume_change_percent", "strain_along_x_percent", "strain_along_y_percent", "the_Au–Al_bond_that_stretches_most_ang"], "rows": ["0.0 | 0.02 | 0.0 | 0.0 | 0.0 | 0.0 | 2.6", "1.0 | 1.27 | 0.7 | 0.3 | -0.6 | -0.1 | 2.607", "2.5 | 3.45 | 4.6 | 1.0 | -1.3 | -0.2 | 2.621", "5.0 | 7.14 | 19.3 | 2.2 | -2.3 | -0.4 | 2.65", "7.5 | 10.7 | 43.7 | 3.6 | -3.1 | -0.5 | 2.684", "10.0 | 13.7 | 76.9 | 5.2 | -3.9 | -0.5 | 2.722", "12.5 | 15.3 | 116.1 | 6.8 | -4.5 | -0.6 | 2.76", "15.0 | 15.9 | 157.6 | 8.2 | -5.2 | -0.7 | 2.799", "17.5 | 16.1 | 200.0 | 9.6 | -5.8 | -1.0 | 2.839", "20.0 | 16.0 | 242.1 | 11.1 | -6.2 | -1.3 | 2.879", "22.5 | 15.8 | 283.5 | 12.6 | -6.5 | -1.7 | 2.923", "25.0 | 15.5 | 324.1 | 14.2 | -6.5 | -2.3 | 2.966"]}, "tests_of_stability_r2SCAN": {"columns": ["strain_percent", "lowest_phonon", "stiffness_of_the_softest_long_wave_GPa"], "rows": ["15.0 | 1.36 THz at q = (0.5, -0.5, 0.5) | 10.9"]}, "path_PBEsol_strain_percent_and_stress_GPa": "0.0 0.0; 1.0 1.17; 2.5 3.19; 5.0 6.69; 7.5 10.0; 10.0 12.6; 12.5 13.9; 15.0 14.6; 17.5 15.0; 20.0 15.1; 22.5 15.2; 25.0 15.0", "path_RPBE_strain_percent_and_stress_GPa": "0.0 0.0; 1.0 1.06; 2.5 2.82; 5.0 5.82; 7.5 8.6; 10.0 10.3; 12.5 11.3; 15.0 11.9; 17.5 12.1; 20.0 12.1; 22.5 12.0; 25.0 11.8", "at_the_highest_stress_r2SCAN": {"space_group": "Immm (71)", "stresses_xx_yy_zz_yz_xz_xy_GPa_tension_positive": [0.0, 0.0, 16.1, 0.0, 0.0, 0.0], "bonds_in_the_cell_with_their_lengths_unstrained_and_here_ang": ["4 Au–Al: 2.60 to 2.84", "4 Al–Al: 3.00 to 3.26", "4 Au–Al: 2.60 to 2.57", "1 Al–Al: 3.00 to 2.95", "1 Al–Al: 3.00 to 2.71"], "structure": {"cell_ang": [[2.83, -2.102, 2.495], [2.83, 2.102, 2.495], [0.0, 0.0, 4.99]], "atoms_ang": ["Au 0.000 0.000 0.000", "Al 1.354 0.000 2.495", "Al 4.305 0.000 7.485"]}}, "run_times": ["r²SCAN relaxation of the crystal, in VASP (3 atoms): 247 s on 16 vCPUs (AMD EPYC).", "r²SCAN relaxations along the path, in VASP, 2 runs (3 atoms): 540 to 1,267 s each on 16 vCPUs (AMD EPYC).", "r²SCAN phonons and stiffness of the unstrained crystal, in VASP (24 atoms): 1,715 s on 32 vCPUs (AMD EPYC).", "r²SCAN phonons and stiffness of the strained crystal, in VASP (24 atoms): 3,246 s on 32 vCPUs (AMD EPYC).", "PBEsol relaxation of the crystal, in VASP (3 atoms): 29 s on 16 vCPUs (AMD EPYC).", "PBEsol relaxations along the path, in VASP (3 atoms): 840 s on 16 vCPUs (AMD EPYC).", "RPBE relaxation of the crystal, in VASP (3 atoms): 33 s on 16 vCPUs (AMD EPYC).", "RPBE relaxations along the path, in VASP (3 atoms): 726 s on 16 vCPUs (AMD EPYC)."]}